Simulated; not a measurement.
{"formula": "La2AtBr5", "space_group": "Pm", "property": "effective masses", "method": {"name": "r²SCAN+rVV10 without spin–orbit coupling or phonons, as the bare bands' conductivity masses, averaged over each edge's carriers at 300 K", "program": "The DFT code and BoltzTraP2 26.3.1"}, "notes": ["A carrier's mass is the harmonic mean over directions.", "The distance to the next band is the least at one k-point, among the states within 0.1 eV of the edge.", "A density-of-states mass gives the effective density of states at 300 K, and can lie under the conductivity mass where a band isn't parabolic.", "Spin–orbit coupling on its heavy atoms can change the masses markedly.", "Values are capped at 50 mₑ. A heavier mass is only rough, and the interpolation's noise can make it far too light.", "Coordinates of k are in the reciprocal axes of the conventional cell.", "The remaining notes are on the crystal's structure and ground state.", "Nearly all the compounds of At from which the hull is built are copies of like elements' compounds, so a missing competing phase is likelier than usual.", "Spin–orbit coupling, left out unless a result names it, is strong in At. In our r²SCAN tests it raised four astatides' formation energies by 0.2 eV per At atom, lowered KAtF₄'s by as much, and narrowed the astatides' gaps by up to 0.9 eV.", "The gap of a halide in r²SCAN+rVV10 is typically 25 to 35% too narrow, by our tests.", "With spin–orbit coupling a gap in r²SCAN+rVV10 is usually too narrow, so it needn't be nearer the real one than the gap without."], "caution": "Some of these results are doubtful; see the notes after them.", "structure": {"cell": {"a": 7.896, "b": 4.532, "c": 8.208, "beta": 117}, "sites": [["La", "1a", 0, 0, 0], ["La", "1b", 0.342, 0.5, 0.6676], ["At", "1a", 0.4178, 0, 0.4026], ["Br", "1a", 0.0633, 0, 0.6292], ["Br", "1a", 0.5783, 0, 0.9394], ["Br", "1b", 0.2718, 0.5, 0.0094], ["Br", "1b", 0.7733, 0.5, 0.7396], ["Br", "1b", 0.9733, 0.5, 0.2477]], "relaxed_in": "r²SCAN+rVV10", "starting_structure": "a guess, made by putting other elements into another crystal's structure, with its cell estimated from like compounds, by learned potentials and a fit to DFT's volumes"}, "values": {"electron_mass_mₑ": 29, "electron_masses_by_direction_mₑ": {"at 3° from [101]": 21, "at 6° from [10−1]": 23, "along b": "over 50"}, "electron_density_of_states_mass_mₑ": 14, "effective_density_of_conduction_states_at_300_K_per_cm3": 1.3e+21, "conduction_bottom_at": "Γ", "distance_to_the_next_conduction_band_eV": 0.0, "hole_mass_mₑ": 1.7, "hole_masses_by_direction_mₑ": {"at 2° from [101]": 1.1, "along b": 1.4, "along [10−1]": 6.6}, "hole_density_of_states_mass_mₑ": 1.9, "effective_density_of_valence_states_at_300_K_per_cm3": 6.4e+19, "valence_top_at": "Γ", "distance_to_the_next_valence_band_eV": 0.06}, "ground_state": {"method": "r²SCAN+rVV10", "program": "dft", "energy_above_hull_meV_per_atom": 14, "magnetic_order": "none"}, "notes_on_the_results": {"notes": ["Electrons, whose edge lies at Γ: 21.1 mₑ at 3° from [101], 23.3 at 6° from [10−1] and 70 along b, with a harmonic mean of 28.7. Their density-of-states mass, with all bands and valleys, is 13.6 mₑ. At the edge's own wavevector, the next band lies 0.11 eV higher. Among the states within 0.1 eV of the edge, that vertical distance falls to zero.", "With spin–orbit coupling the conduction bottom is at a point near k = (0, 0.46, 0), so the electrons' masses may differ from these."], "on_the_method": {"known_error": "We have no test on bands as narrow as its electrons', whose masses depend strongly on the functional, and whose real carriers often hop as small polarons."}}, "run_times": {"this_property": ["r²SCAN+rVV10 single point with band energies, 5 runs (8 atoms, 45 k-points): from 23 s (bands at 63 k-points) to 65 s (bands at 320 k-points) on 16 vCPUs (Intel Xeon), summing to 4.2 min.", "r²SCAN+rVV10 single point with band energies (8 atoms, 45 k-points, bands at 10 k-points): 53 s on 4 vCPUs (Intel Xeon).", "BoltzTraP2, band interpolation and Boltzmann transport (8 atoms, 16 bands, 599 irreducible k-points): 31 s on 4 vCPUs (Intel Xeon).", "Together these used 72 vCPU-minutes."]}}